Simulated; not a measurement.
{"formula": "Ta3V8Al", "space_group": "P3m1", "property": "orbital make-up of the electronic states", "method": {"name": "r²SCAN, with Löwdin's projections of the states", "program": "our DFT code", "known_error": "In our tests on 61 crystals, our DFT code and VASP agreed within 0.05 eV on a centre and 1 point on a share nine times in ten, but another choice of orbitals often changes a share by 10 to 60% of itself, and typically moves a centre by 0.1 eV, or by 0.3 for an early metal's d and 0.7 for a metal's p."}, "notes": ["Our DFT code projects the states on free atoms' orbitals, made orthogonal by Löwdin's method, and our own script averages over energy, so counts and shares are approximate.", "A shell's centre is the mean energy of the middle 80% of its filled states, over all its element's atoms, and its marks are the means around their 10% and 90% points. Its count includes its share of the bonds, so a formally empty shell has one too.", "Energies are from the Fermi level, and states are counted down to −17 eV. A shell may have gaps between its marks, so its centre is a mean and needn't be a level. Weight in a distant band can pull a mark far out, and the centre too.", "Densities of states are of both spins, and are converged to about 5%, except beside narrow peaks and in dips. Those at the Fermi level are averaged over about 0.1 eV, so beside a steep edge they take in its tail.", "The rest of the states lies in shells that aren't named, such as most elements' outer s, or in no orbital, as between the atoms. Most metals' empty p shells aren't projected on, so their neighbours' counts and shares take in part of that weight.", "These states are calculated without spin–orbit coupling, which would split Ta 5d."], "structure": {"cell": {"a": 5.006, "c": 8.148}, "sites": [["Ta", "1a", 0, 0, 0], ["Ta", "1a", 0, 0, 0.3721], ["Ta", "1b", "1/3", "2/3", 0.4964], ["V", "1c", "2/3", "1/3", 0.4374], ["V", "1c", "2/3", "1/3", 0.9396], ["V", "3d", 0.4978, 0.5022, 0.1842], ["V", "3d", 0.8371, 0.1629, 0.6845], ["Al", "1b", "1/3", "2/3", 0.8726]], "relaxed_in": "r²SCAN", "starting_structure": "a guess, made by putting other elements into another crystal's structure, and relaxing or resizing it with learned potentials"}, "values": {"filled_shells": {"Ta 5d": {"electrons_per_atom": 4.1, "centre_eV": -1.69, "lower_mark_eV": -3.5, "upper_mark_eV": -0.5}, "V 3d": {"electrons_per_atom": 4.0, "centre_eV": -1.41, "lower_mark_eV": -3.2, "upper_mark_eV": -0.3}, "Al 3p": {"electrons_per_atom": 2.6, "centre_eV": -2.8, "lower_mark_eV": -4.8, "upper_mark_eV": -0.9}}, "states_at_the_fermi_level_per_eV_per_atom": 1.07, "mean_states_per_eV_per_atom_in_ranges_from_the_fermi_level": {"−1.5 to 0 eV": 1.56, "−0.3 to 0 eV": 1.18, "0 to 0.3 eV": 1.05, "0 to 1.5 eV": 0.77}, "shares_at_the_fermi_level_percent": {"V 3d": 67, "Ta 5d": 17, "Al 3p": 1, "the rest": 14}, "states_at_the_fermi_level_per_eV_per_atom_of_its_element": {"Ta 5d": 0.74, "V 3d": 1.08, "Al 3p": 0.18}}, "ground_state": {"method": "r²SCAN", "program": "our DFT code", "energy_above_hull_meV_per_atom": 111, "magnetic_order": "none"}, "notes_on_the_results": {"notes": ["Within 1.5 eV of the Fermi level the density of states, per eV and atom and averaged over about 0.1 eV, is highest (2.17) at −1.00 eV. It stays above half of that from −1.73 to −0.03 eV, which reaches beyond those 1.5 eV. Within 1.5 eV of the Fermi level it is lowest (0.51) at +0.95 eV."]}, "run_times": {"this_property": ["Our DFT code, r²SCAN single point with density of states (12 atoms, 320 k-points, 1,800-point k-mesh for the density of states): 76 s on 16 vCPUs (Intel Xeon)."]}}